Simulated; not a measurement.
{"material": "P4mm BaTiO₃(110) on Cm AlGa₃N₄(010) [wurtzite (11-20)]", "family": "junctions of semiconductors and insulators", "design": {"substrate": "AlGa3N4", "film": "BaTiO3", "fit": 1}, "method": "One abrupt interface between two stoichiometric slabs in vacuum, at 0 K, with the film strained to the substrate. Indices are on the axes of each space group's standard setting. Each crystal was relaxed beforehand in r²SCAN+rVV10 in VASP. The learned potential PET-MAD ranked its faces and endings, and with D3 chose the arrangement, and but for magnetic metals and some other magnets set the film's thinning and inner displacements and each slab's far face, which DFT holds as they are. r²SCAN+rVV10 in our DFT code (PAW, 480 eV, dipole correction) relaxed up to 6 Å on each side of the interface, and the same atoms of each slab alone, for up to three pairs of endings. The values are those of the pair with the highest work of separation less the cost of its two cuts, which is the potential's less what the bare slabs gain in DFT. Band edges are those of the unstrained bulk crystals in HSE06, plus any spin–orbit shift from r²SCAN in VASP, lined up by the atoms' potentials in each slab's middle, and followed to the interface along any field there.", "check_against_measurements": {"summary": "The valence offsets were compared with published measurements on 103 pairs, whatever face was measured, and the conduction offsets on 40, many of them derived from measured gaps. They were 0.91 and 0.93 eV off (root mean square). Half of the valence offsets were within 0.38 eV, but 19 missed by over 1 eV, and the worst by 3.9 eV. Sorted afterwards, those with a face that is said to be made neutral by a partly filled plane, or with a warning of a field, did no better than predicting no change, and those with a gap of over 6 eV were about 1.2 eV off. The work and the dipole are unchecked. About a fifth of the library was added after this comparison: most of its magnets, ordered alloys and semimetals, every crystal of over 24 atoms, and those with Pr, Nd or a noble gas.", "properties": {"valence offset": {"bar": "missed, with a mean error in a change of 0.92 eV, against a bar of 0.35 and 1.76 for predicting no change", "least_change_taken_as_resolved": "0.95 eV"}, "conduction offset": {"bar": "missed, with a mean error in a change of 0.70 eV, against a bar of 0.35 and 1.42 for predicting no change", "least_change_taken_as_resolved": "0.95 eV"}}}, "known_limit": "Our DFT code often warns that a k-mesh, which is shifted off Γ, lacks the crystal's symmetry. For 107 bulk crystals with that warning, the HSE06 gaps were within 0.1 eV of VASP's. Its effect on the slabs is untested.", "warnings": ["AlGa₃N₄ is a small ordered cell, which stands for a crystal whose mixed atoms are usually disordered. Its gap and band edges may differ from a random one's by a few tenths of an eV.", "Nothing tests how far the two crystals would react in time, or whether this interface could be grown. Other faces, endings or oxygen contents can give very different values."], "caution": "Some of these results are doubtful; see the notes after them.", "substrate": {"formula": "AlGa3N4", "space_group": "Cm", "lattice_lengths_A": [11.642, 3.161, 5.475], "face": "(010)", "cells_in_the_ending": 1, "outer_planes_before_relaxing": "AlGa₃N₄, AlGa₃N₄ at 1.6 Å", "on_the_relaxed_bare_face": "each element's outermost atom lies at a depth of 0.0 Å for N, 0.2 Å for Ga and 0.3 Å for Al", "hse06_gap_eV": 3.73, "r2scan_rvv10_gap_without_spin_orbit_coupling_eV": 2.87, "spin_orbit_coupling_included": true, "bare_ionisation_energy_eV": 6.68, "bare_electron_affinity_eV": 2.95}, "film": {"formula": "BaTiO3", "space_group": "P4mm", "lattice_lengths_A": [3.976, 3.976, 4.038], "face": "(110)", "cells_in_the_ending": 1, "outer_planes_before_relaxing": "O, BaTiO at 1.4 Å, O₂ at 2.8 Å (the cut goes through a plane of O₂, and leaves it partly filled, with O)", "on_the_relaxed_bare_face": "each element's outermost atom lies at a depth of 0.0 Å for O, 1.0 Å for Ba and 1.3 Å for Ti", "note": "The lattice lengths are the unstrained crystal's, and the bare levels the strained film's.", "hse06_gap_eV": 3.28, "r2scan_rvv10_gap_without_spin_orbit_coupling_eV": 2.21, "spin_orbit_coupling_included": true, "bare_ionisation_energy_eV": 7.1, "bare_electron_affinity_eV": 3.82}, "fit": "5 cells of BaTiO₃(110) on 2 of AlGa₃N₄(010), with [1-10] along [001], in 112.5 Å² and 367 atoms; the film is strained by +1.8% and −2.6% in the plane and +0.6% along its normal", "values": {"valence_offset_eV": -2.0, "conduction_offset_eV": -2.45, "work_of_separation_J_per_m2": 1.56, "shortest_distance_across_A": 1.8, "interface_dipole_eV": -1.58, "alignment": "staggered (type II), with the lower conduction edge in BaTiO₃ and the higher valence edge in AlGa₃N₄"}, "standard_errors": {"valence_offset_eV": 0.06, "conduction_offset_eV": 0.06, "interface_dipole_eV": 0.06}, "definitions": {"valence_offset_eV": "The film's valence edge less the substrate's.", "conduction_offset_eV": "The film's conduction edge less the substrate's.", "work_of_separation_J_per_m2": "The energy to part the interface into two relaxed slabs, with the film still strained.", "shortest_distance_across_A": "The shortest distance between an atom of the substrate and one of the film.", "interface_dipole_eV": "How far joining raises the film's levels against the substrate's, from where a common vacuum level puts them.", "standard_errors": "Rough allowances for tied endings, a field in a slab, charge in r²SCAN's bands or a semimetal's gap on the k-mesh. They aren't statistical, and leave out the method's own error."}, "search": ["the learned potential PET-MAD, with D3's dispersion, relaxed 32 placings, and has a work of separation of 1.57 J/m² for this one", "AlGa₃N₄ ends, before relaxing and in one cell of its face, in AlGa₃N₄, AlGa₃N₄ at 1.6 Å", "BaTiO₃ ends, before relaxing and in one cell of its face, in O, BaTiO at 1.4 Å, O₂ at 2.8 Å (the cut goes through a plane of O₂, and leaves it partly filled, with O)", "AlGa₃N₄'s indices are on its ordered cell's axes, and its (010) is the (11-20) face of its parent wurtzite"], "other_endings": [], "bonding": "shortest distance across 1.80 Å (O–Al, the film's atom first); contacts within 1.17 times their covalent radii and 0.7 Å of both atoms' shortest: O–Al 1.8 per nm² at 1.80–1.82 Å, O–Ga 4.4 per nm² at 1.87–2.10 Å, Ti–N 1.8 per nm² at 1.93–1.98 Å, Ba–N 5.3 per nm² at 2.68–3.15 Å", "structure": {"cell_A": [[5.475, 0.0, 0.0], [0.002, 20.548, 0.0], [0.0, 0.0, 51.84]], "symbols": "Ga Ga Ga Al N N N N Ga Ga Ga Al N N N N Ga Ga Ga Al N N N N Ga Ga Ga Al N N N N Ga Ga Ga Al N N N N Ga Ga Ga Al N N N N Ga Ga Ga Al N N N N Ga Ga Ga Al N N N N Ga Ga Ga Al N N N N Ga Ga Ga Al N N N N Ga Ga Ga Al N N N N Ga Ga Ga Al N N N N Ga Ga Ga Al N N N N Ga Ga Ga Al N N N N Ga Ga Ga Al N N N N Ga Ga Ga Al N N N N Ga Ga Ga Al N N N N Ga Ga Ga Al N N N N Ga Ga Ga Al N N N N Ga Ga Ga Al N N N N Ga Ga Ga Al N N N N Ga Ga Ga Al N N N N Ga Ga Ga Al N N N N Ga Ga Ga Al N N N N O Ba Ti O O O Ba Ti O O O Ba Ti O O O Ba Ti O O O Ba Ti O O O Ba Ti O O O Ba Ti O O O Ba Ti O O O Ba Ti O O O Ba Ti O O O Ba Ti O O O Ba Ti O O O Ba Ti O O O Ba Ti O O O Ba Ti O O O Ba Ti O O O Ba Ti O O O Ba Ti O O O Ba Ti O O O Ba Ti O O O Ba Ti O O O Ba Ti O O O Ba Ti O O O Ba Ti O O O Ba Ti O O O Ba Ti O O O Ba Ti O O O Ba Ti O O O Ba Ti O O O Ba Ti O O O Ba Ti O O O Ba Ti O O O Ba Ti O O O Ba Ti O O O Ba Ti O O", "substrate_atoms": 192, "positions_from_the_learned_potential_A": [[2.54, 5.03, 7.03], [1.08, 2.45, 7.05], [2.56, 20.45, 7.04], [1.09, 7.61, 7.07], [2.76, 3.22, 6.89], [0.88, 0.65, 6.78], [2.71, 8.36, 6.84], [0.9, 5.85, 6.83], [5.45, 10.28, 8.35], [3.67, 7.72, 8.36], [5.46, 5.15, 8.35], [3.66, 2.59, 8.39], [0.04, 8.32, 8.42], [3.65, 5.78, 8.4], [5.44, 3.2, 8.4], [3.65, 0.69, 8.39], [2.73, 5.14, 10.0], [0.92, 2.58, 10.01], [2.74, 0.01, 10.01], [0.92, 7.72, 10.01], [2.78, 3.17, 9.99], [0.9, 0.63, 9.97], [2.71, 8.34, 9.99], [0.91, 5.81, 9.98], [5.48, 10.27, 11.57], [3.65, 7.72, 11.57], [0.01, 5.16, 11.57], [3.65, 2.59, 11.57], [0.04, 8.31, 11.57], [3.65, 5.77, 11.57], [5.44, 3.21, 11.57], [3.66, 0.69, 11.57], [2.74, 5.14, 13.15], [0.91, 2.58, 13.15], [2.75, 0.02, 13.15], [0.92, 7.72, 13.15], [2.78, 3.17, 13.15], [0.91, 0.64, 13.15], [2.7, 8.34, 13.15], [0.92, 5.83, 13.15], [5.48, 10.27, 14.73], [3.65, 7.72, 14.73], [0.01, 5.16, 14.73], [3.65, 2.59, 14.73], [0.04, 8.31, 14.73], [3.65, 5.77, 14.73], [5.44, 3.21, 14.73], [3.66, 0.69, 14.73], [2.74, 5.14, 16.31], [0.91, 2.58, 16.31], [2.75, 0.02, 16.31], [0.92, 7.72, 16.31], [2.78, 3.17, 16.31], [0.91, 0.64, 16.31], [2.7, 8.34, 16.31], [0.92, 5.83, 16.31], [5.48, 10.27, 17.89], [3.65, 7.72, 17.89], [0.01, 5.16, 17.89], [3.65, 2.59, 17.89], [0.04, 8.31, 17.89], [3.65, 5.77, 17.89], [5.44, 3.21, 17.89], [3.66, 0.69, 17.89], [2.72, 5.14, 19.5], [0.9, 2.6, 19.5], [2.76, 0.04, 19.46], [0.9, 7.72, 19.49], [2.77, 3.18, 19.46], [0.92, 0.64, 19.46], [2.69, 8.33, 19.46], [0.89, 5.82, 19.49], [0.01, 10.27, 21.04], [3.62, 7.71, 21.06], [5.44, 5.16, 21.08], [3.62, 2.6, 21.06], [0.02, 8.31, 21.07], [3.59, 5.76, 21.12], [5.42, 3.2, 21.08], [3.69, 0.69, 21.01], [2.64, 5.15, 22.78], [0.86, 2.59, 22.74], [2.85, 20.5, 22.6], [0.87, 7.75, 22.72], [2.71, 3.16, 22.65], [1.03, 0.62, 22.63], [2.65, 8.41, 22.59], [0.83, 5.84, 22.68], [5.42, 10.3, 24.07], [3.65, 7.79, 24.07], [5.23, 5.09, 24.11], [3.64, 2.3, 24.06], [5.46, 8.44, 24.25], [3.49, 5.9, 24.34], [5.26, 3.17, 24.25], [3.85, 0.47, 24.08], [2.54, 15.3, 7.03], [1.08, 12.72, 7.05], [2.56, 10.17, 7.04], [1.09, 17.89, 7.07], [2.76, 13.49, 6.89], [0.88, 10.92, 6.78], [2.71, 18.64, 6.84], [0.9, 16.13, 6.83], [5.45, 0.0, 8.35], [3.67, 17.99, 8.36], [5.46, 15.43, 8.35], [3.67, 12.86, 8.39], [0.04, 18.6, 8.42], [3.65, 16.06, 8.4], [5.44, 13.48, 8.4], [3.65, 10.96, 8.39], [2.73, 15.41, 10.0], [0.92, 12.86, 10.01], [2.74, 10.29, 10.01], [0.92, 17.99, 10.01], [2.78, 13.45, 9.99], [0.9, 10.91, 9.97], [2.71, 18.61, 9.99], [0.91, 16.09, 9.98], [5.48, 20.55, 11.57], [3.65, 17.99, 11.57], [0.01, 15.43, 11.57], [3.65, 12.86, 11.57], [0.04, 18.59, 11.57], [3.65, 16.05, 11.57], [5.44, 13.48, 11.57], [3.66, 10.96, 11.57], [2.74, 15.41, 13.15], [0.92, 12.86, 13.15], [2.75, 10.29, 13.15], [0.92, 18.0, 13.15], [2.78, 13.45, 13.15], [0.91, 10.91, 13.15], [2.7, 18.62, 13.15], [0.92, 16.1, 13.15], [5.48, 20.55, 14.73], [3.65, 17.99, 14.73], [0.01, 15.43, 14.73], [3.65, 12.86, 14.73], [0.04, 18.59, 14.73], [3.65, 16.05, 14.73], [5.44, 13.48, 14.73], [3.66, 10.96, 14.73], [2.74, 15.41, 16.31], [0.92, 12.86, 16.31], [2.75, 10.29, 16.31], [0.92, 18.0, 16.31], [2.78, 13.45, 16.31], [0.91, 10.91, 16.31], [2.7, 18.62, 16.31], [0.92, 16.1, 16.31], [5.48, 20.55, 17.89], [3.65, 17.99, 17.89], [0.01, 15.43, 17.89], [3.65, 12.86, 17.89], [0.04, 18.59, 17.89], [3.65, 16.05, 17.89], [5.44, 13.48, 17.89], [3.66, 10.96, 17.89], [2.74, 15.4, 19.45], [0.93, 12.84, 19.45], [2.76, 10.28, 19.47], [0.93, 18.01, 19.46], [2.78, 13.45, 19.44], [0.93, 10.91, 19.46], [2.71, 18.63, 19.45], [0.94, 16.11, 19.44], [0.03, 0.03, 21.06], [3.68, 17.99, 20.99], [0.04, 15.43, 21.0], [3.67, 12.85, 20.99], [0.06, 18.6, 21.05], [3.7, 16.06, 20.97], [5.45, 13.49, 21.03], [3.68, 10.96, 21.02], [2.81, 15.43, 22.57], [0.96, 12.87, 22.57], [2.8, 10.35, 22.67], [0.96, 17.98, 22.59], [2.78, 13.5, 22.51], [0.97, 10.96, 22.6], [2.72, 18.57, 22.57], [1.0, 16.1, 22.55], [0.15, 20.49, 24.15], [3.7, 17.88, 24.05], [0.07, 15.46, 24.07], [3.69, 12.96, 24.03], [0.09, 18.49, 24.26], [3.76, 16.0, 24.09], [0.03, 13.52, 24.24], [3.78, 11.16, 24.1], [2.64, 17.9, 45.06], [3.98, 19.89, 44.08], [1.45, 17.76, 43.77], [1.17, 15.89, 43.85], [5.23, 17.93, 42.58], [2.57, 17.88, 42.36], [1.3, 19.87, 41.03], [4.1, 17.73, 41.08], [4.02, 15.9, 41.08], [2.64, 17.9, 39.65], [5.37, 17.9, 39.67], [4.05, 19.86, 38.23], [1.36, 17.74, 38.23], [1.27, 15.9, 38.24], [5.37, 17.9, 36.82], [2.64, 17.9, 36.84], [1.31, 19.86, 35.41], [4.09, 17.74, 35.4], [4.01, 15.9, 35.41], [2.64, 17.9, 33.99], [5.37, 17.9, 34.01], [4.05, 19.86, 32.58], [1.36, 17.74, 32.57], [1.27, 15.9, 32.58], [0.08, 17.92, 31.05], [2.77, 17.84, 31.2], [1.29, 19.82, 29.56], [3.96, 17.75, 29.79], [4.17, 15.87, 29.7], [2.81, 17.85, 28.47], [0.1, 18.12, 27.53], [3.86, 20.1, 26.77], [0.93, 17.84, 25.93], [0.79, 16.03, 25.76], [2.7, 18.15, 25.66], [2.64, 13.79, 45.06], [3.98, 15.78, 44.08], [1.45, 13.66, 43.77], [1.17, 11.78, 43.85], [5.23, 13.82, 42.58], [2.57, 13.77, 42.36], [1.3, 15.76, 41.03], [4.1, 13.62, 41.08], [4.02, 11.79, 41.08], [2.64, 13.79, 39.65], [5.37, 13.79, 39.67], [4.05, 15.76, 38.23], [1.36, 13.63, 38.23], [1.27, 11.79, 38.24], [5.37, 13.79, 36.82], [2.64, 13.79, 36.84], [1.31, 15.76, 35.41], [4.09, 13.63, 35.4], [4.01, 11.79, 35.41], [2.64, 13.79, 33.99], [5.37, 13.79, 34.01], [4.05, 15.76, 32.58], [1.36, 13.63, 32.57], [1.27, 11.79, 32.58], [0.08, 13.81, 31.04], [2.74, 13.79, 31.22], [1.3, 15.78, 29.54], [3.95, 13.65, 29.85], [4.09, 11.78, 29.76], [2.88, 13.79, 28.45], [0.22, 13.5, 27.35], [3.69, 15.7, 26.76], [1.01, 13.02, 25.82], [0.92, 11.1, 25.93], [2.75, 13.46, 25.51], [2.64, 9.68, 45.06], [3.98, 11.67, 44.08], [1.45, 9.55, 43.77], [1.17, 7.67, 43.85], [5.23, 9.71, 42.58], [2.57, 9.66, 42.36], [1.3, 11.65, 41.03], [4.1, 9.51, 41.08], [4.02, 7.68, 41.08], [2.64, 9.68, 39.65], [5.37, 9.68, 39.67], [4.05, 11.65, 38.23], [1.35, 9.52, 38.23], [1.27, 7.68, 38.24], [5.37, 9.68, 36.82], [2.64, 9.68, 36.84], [1.31, 11.65, 35.41], [4.09, 9.52, 35.4], [4.01, 7.68, 35.41], [2.64, 9.68, 33.99], [5.37, 9.68, 34.01], [4.05, 11.65, 32.58], [1.35, 9.52, 32.57], [1.27, 7.68, 32.58], [5.39, 9.69, 31.13], [2.62, 9.72, 31.16], [1.29, 11.67, 29.64], [4.13, 9.56, 29.73], [4.03, 7.72, 29.78], [2.57, 9.73, 28.24], [5.31, 9.66, 28.28], [3.89, 11.51, 26.91], [1.53, 9.29, 26.74], [1.37, 7.53, 27.22], [2.8, 8.98, 25.57], [2.63, 5.57, 45.06], [3.98, 7.56, 44.08], [1.45, 5.44, 43.77], [1.17, 3.56, 43.85], [5.23, 5.6, 42.58], [2.57, 5.55, 42.36], [1.3, 7.54, 41.03], [4.1, 5.4, 41.08], [4.02, 3.57, 41.08], [2.64, 5.57, 39.65], [5.37, 5.57, 39.67], [4.05, 7.54, 38.23], [1.35, 5.41, 38.23], [1.27, 3.57, 38.24], [5.37, 5.57, 36.82], [2.64, 5.57, 36.84], [1.31, 7.54, 35.41], [4.09, 5.41, 35.4], [4.01, 3.57, 35.41], [2.64, 5.57, 33.99], [5.37, 5.57, 34.01], [4.05, 7.54, 32.58], [1.35, 5.41, 32.57], [1.27, 3.57, 32.58], [5.39, 5.58, 31.23], [2.66, 5.57, 31.17], [1.34, 7.63, 29.84], [4.06, 5.4, 29.87], [4.03, 3.58, 29.8], [2.9, 5.6, 28.34], [0.06, 5.59, 28.58], [4.22, 7.45, 27.01], [1.31, 5.54, 27.25], [1.32, 3.65, 27.25], [0.36, 5.63, 25.79], [2.63, 1.46, 45.06], [3.98, 3.45, 44.08], [1.45, 1.33, 43.77], [1.17, 20.0, 43.85], [5.23, 1.49, 42.58], [2.57, 1.44, 42.36], [1.29, 3.43, 41.03], [4.1, 1.29, 41.08], [4.03, 20.01, 41.08], [2.64, 1.46, 39.65], [5.37, 1.46, 39.67], [4.05, 3.43, 38.23], [1.35, 1.3, 38.23], [1.27, 20.01, 38.24], [5.37, 1.46, 36.82], [2.63, 1.46, 36.84], [1.31, 3.43, 35.41], [4.09, 1.3, 35.4], [4.01, 20.01, 35.41], [2.64, 1.46, 33.99], [5.37, 1.46, 34.01], [4.05, 3.43, 32.58], [1.35, 1.3, 32.57], [1.27, 20.01, 32.58], [5.37, 1.44, 31.13], [2.63, 1.43, 31.15], [1.32, 3.37, 29.84], [4.11, 1.29, 29.72], [4.06, 19.98, 29.72], [2.56, 1.37, 28.24], [5.29, 1.53, 28.3], [4.16, 3.69, 26.93], [1.45, 1.79, 26.81], [0.82, 0.26, 25.95], [2.67, 2.24, 25.58]], "relaxed_positions_A": [[2.54, 5.03, 7.03], [1.08, 2.45, 7.05], [2.56, 20.45, 7.04], [1.09, 7.61, 7.07], [2.76, 3.22, 6.89], [0.88, 0.65, 6.78], [2.71, 8.36, 6.84], [0.9, 5.85, 6.83], [5.45, 10.28, 8.35], [3.67, 7.72, 8.36], [5.46, 5.15, 8.35], [3.66, 2.59, 8.39], [0.04, 8.32, 8.42], [3.65, 5.78, 8.4], [5.44, 3.2, 8.4], [3.65, 0.69, 8.39], [2.73, 5.14, 10.0], [0.92, 2.58, 10.01], [2.74, 0.01, 10.01], [0.92, 7.72, 10.01], [2.78, 3.17, 9.99], [0.9, 0.63, 9.97], [2.71, 8.34, 9.99], [0.91, 5.81, 9.98], [5.48, 10.27, 11.57], [3.65, 7.72, 11.57], [0.01, 5.16, 11.57], [3.65, 2.59, 11.57], [0.04, 8.31, 11.57], [3.65, 5.77, 11.57], [5.44, 3.21, 11.57], [3.66, 0.69, 11.57], [2.74, 5.14, 13.15], [0.91, 2.58, 13.15], [2.75, 0.02, 13.15], [0.92, 7.72, 13.15], [2.78, 3.17, 13.15], [0.91, 0.64, 13.15], [2.7, 8.34, 13.15], [0.92, 5.83, 13.15], [5.48, 10.27, 14.73], [3.65, 7.72, 14.73], [0.01, 5.16, 14.73], [3.65, 2.59, 14.73], [0.04, 8.31, 14.73], [3.65, 5.77, 14.73], [5.44, 3.21, 14.73], [3.66, 0.69, 14.73], [2.74, 5.14, 16.31], [0.91, 2.58, 16.31], [2.75, 0.02, 16.31], [0.92, 7.72, 16.31], [2.78, 3.17, 16.31], [0.91, 0.64, 16.31], [2.7, 8.34, 16.31], [0.92, 5.83, 16.31], [5.48, 10.27, 17.89], [3.65, 7.72, 17.89], [0.01, 5.16, 17.89], [3.65, 2.59, 17.89], [0.04, 8.31, 17.89], [3.65, 5.77, 17.89], [5.44, 3.21, 17.89], [3.66, 0.69, 17.89], [2.72, 5.14, 19.5], [0.9, 2.59, 19.5], [2.76, 0.04, 19.46], [0.9, 7.72, 19.49], [2.76, 3.18, 19.47], [0.93, 0.64, 19.47], [2.69, 8.33, 19.47], [0.89, 5.82, 19.49], [0.01, 10.26, 21.04], [3.62, 7.71, 21.06], [5.44, 5.15, 21.08], [3.62, 2.6, 21.06], [0.02, 8.31, 21.08], [3.59, 5.76, 21.12], [5.42, 3.2, 21.09], [3.7, 0.69, 21.02], [2.65, 5.14, 22.78], [0.85, 2.58, 22.74], [2.85, 20.5, 22.6], [0.87, 7.74, 22.73], [2.71, 3.15, 22.66], [1.03, 0.61, 22.64], [2.64, 8.41, 22.6], [0.83, 5.83, 22.69], [5.41, 10.29, 24.07], [3.64, 7.77, 24.07], [5.23, 5.07, 24.11], [3.65, 2.29, 24.07], [5.44, 8.42, 24.26], [3.49, 5.88, 24.35], [5.27, 3.16, 24.26], [3.85, 0.46, 24.1], [2.54, 15.3, 7.03], [1.08, 12.72, 7.05], [2.56, 10.17, 7.04], [1.09, 17.89, 7.07], [2.76, 13.49, 6.89], [0.88, 10.92, 6.78], [2.71, 18.64, 6.84], [0.9, 16.13, 6.83], [5.45, 0.0, 8.35], [3.67, 17.99, 8.36], [5.46, 15.43, 8.35], [3.67, 12.86, 8.39], [0.04, 18.6, 8.42], [3.65, 16.06, 8.4], [5.44, 13.48, 8.4], [3.65, 10.96, 8.39], [2.73, 15.41, 10.0], [0.92, 12.86, 10.01], [2.74, 10.29, 10.01], [0.92, 17.99, 10.01], [2.78, 13.45, 9.99], [0.9, 10.91, 9.97], [2.71, 18.61, 9.99], [0.91, 16.09, 9.98], [5.48, 20.55, 11.57], [3.65, 17.99, 11.57], [0.01, 15.43, 11.57], [3.65, 12.86, 11.57], [0.04, 18.59, 11.57], [3.65, 16.05, 11.57], [5.44, 13.48, 11.57], [3.66, 10.96, 11.57], [2.74, 15.41, 13.15], [0.92, 12.86, 13.15], [2.75, 10.29, 13.15], [0.92, 18.0, 13.15], [2.78, 13.45, 13.15], [0.91, 10.91, 13.15], [2.7, 18.62, 13.15], [0.92, 16.1, 13.15], [5.48, 20.55, 14.73], [3.65, 17.99, 14.73], [0.01, 15.43, 14.73], [3.65, 12.86, 14.73], [0.04, 18.59, 14.73], [3.65, 16.05, 14.73], [5.44, 13.48, 14.73], [3.66, 10.96, 14.73], [2.74, 15.41, 16.31], [0.92, 12.86, 16.31], [2.75, 10.29, 16.31], [0.92, 18.0, 16.31], [2.78, 13.45, 16.31], [0.91, 10.91, 16.31], [2.7, 18.62, 16.31], [0.92, 16.1, 16.31], [5.48, 20.55, 17.89], [3.65, 17.99, 17.89], [0.01, 15.43, 17.89], [3.65, 12.86, 17.89], [0.04, 18.59, 17.89], [3.65, 16.05, 17.89], [5.44, 13.48, 17.89], [3.66, 10.96, 17.89], [2.75, 15.4, 19.45], [0.92, 12.84, 19.45], [2.76, 10.28, 19.47], [0.93, 18.01, 19.46], [2.77, 13.45, 19.45], [0.92, 10.91, 19.47], [2.71, 18.63, 19.45], [0.94, 16.11, 19.45], [0.04, 0.02, 21.06], [3.68, 17.98, 20.99], [0.03, 15.43, 21.0], [3.67, 12.85, 20.99], [0.05, 18.59, 21.06], [3.69, 16.05, 20.98], [5.45, 13.49, 21.04], [3.68, 10.96, 21.03], [2.81, 15.43, 22.58], [0.95, 12.86, 22.58], [2.8, 10.35, 22.68], [0.95, 17.97, 22.6], [2.77, 13.5, 22.52], [0.97, 10.95, 22.62], [2.72, 18.56, 22.58], [1.0, 16.09, 22.57], [0.15, 20.47, 24.16], [3.69, 17.87, 24.06], [0.07, 15.45, 24.08], [3.68, 12.96, 24.04], [0.08, 18.49, 24.27], [3.76, 15.99, 24.1], [0.03, 13.51, 24.26], [3.77, 11.15, 24.12], [2.64, 17.9, 45.04], [3.98, 19.89, 44.06], [1.45, 17.77, 43.75], [1.17, 15.89, 43.83], [5.23, 17.93, 42.57], [2.57, 17.88, 42.34], [1.3, 19.87, 41.02], [4.1, 17.73, 41.07], [4.02, 15.9, 41.07], [2.64, 17.9, 39.63], [5.37, 17.9, 39.65], [4.05, 19.87, 38.22], [1.36, 17.74, 38.22], [1.27, 15.9, 38.22], [5.37, 17.9, 36.8], [2.64, 17.9, 36.82], [1.31, 19.87, 35.39], [4.09, 17.74, 35.39], [4.01, 15.9, 35.4], [2.64, 17.9, 33.98], [5.37, 17.9, 33.99], [4.05, 19.87, 32.56], [1.36, 17.74, 32.56], [1.27, 15.9, 32.57], [0.08, 17.92, 31.05], [2.77, 17.84, 31.2], [1.29, 19.83, 29.55], [3.96, 17.75, 29.77], [4.17, 15.87, 29.69], [2.78, 17.85, 28.47], [0.07, 18.11, 27.55], [3.85, 20.11, 26.75], [0.93, 17.84, 25.95], [0.79, 16.04, 25.77], [2.69, 18.14, 25.66], [2.64, 13.79, 45.04], [3.98, 15.78, 44.06], [1.45, 13.66, 43.75], [1.17, 11.78, 43.83], [5.23, 13.82, 42.57], [2.57, 13.77, 42.34], [1.3, 15.76, 41.02], [4.1, 13.62, 41.07], [4.02, 11.79, 41.07], [2.64, 13.79, 39.63], [5.37, 13.79, 39.65], [4.05, 15.76, 38.22], [1.36, 13.63, 38.22], [1.27, 11.79, 38.22], [5.37, 13.79, 36.8], [2.64, 13.79, 36.82], [1.31, 15.76, 35.39], [4.09, 13.63, 35.39], [4.01, 11.79, 35.4], [2.64, 13.79, 33.98], [5.37, 13.79, 33.99], [4.05, 15.76, 32.56], [1.36, 13.63, 32.56], [1.27, 11.79, 32.57], [0.08, 13.81, 31.04], [2.75, 13.79, 31.21], [1.29, 15.77, 29.53], [3.95, 13.65, 29.83], [4.09, 11.78, 29.75], [2.85, 13.78, 28.45], [0.19, 13.52, 27.37], [3.67, 15.7, 26.76], [1.01, 13.04, 25.86], [0.94, 11.13, 25.96], [2.75, 13.46, 25.51], [2.63, 9.68, 45.04], [3.98, 11.67, 44.06], [1.45, 9.55, 43.75], [1.17, 7.67, 43.83], [5.23, 9.71, 42.57], [2.57, 9.66, 42.34], [1.3, 11.65, 41.02], [4.1, 9.51, 41.07], [4.02, 7.68, 41.07], [2.64, 9.68, 39.63], [5.37, 9.68, 39.65], [4.05, 11.65, 38.22], [1.35, 9.52, 38.22], [1.27, 7.68, 38.22], [5.37, 9.68, 36.8], [2.64, 9.68, 36.82], [1.31, 11.65, 35.39], [4.09, 9.52, 35.39], [4.01, 7.68, 35.4], [2.64, 9.68, 33.98], [5.37, 9.68, 33.99], [4.05, 11.65, 32.56], [1.35, 9.52, 32.56], [1.27, 7.68, 32.57], [5.39, 9.7, 31.13], [2.62, 9.72, 31.16], [1.29, 11.67, 29.63], [4.13, 9.55, 29.72], [4.03, 7.72, 29.78], [2.57, 9.73, 28.26], [5.31, 9.65, 28.28], [3.89, 11.51, 26.9], [1.54, 9.29, 26.74], [1.38, 7.53, 27.22], [2.8, 8.98, 25.57], [2.63, 5.57, 45.04], [3.98, 7.56, 44.06], [1.45, 5.44, 43.75], [1.17, 3.56, 43.83], [5.23, 5.6, 42.57], [2.57, 5.55, 42.34], [1.3, 7.54, 41.02], [4.1, 5.4, 41.07], [4.02, 3.57, 41.07], [2.64, 5.57, 39.63], [5.37, 5.57, 39.65], [4.05, 7.54, 38.22], [1.35, 5.41, 38.22], [1.27, 3.57, 38.22], [5.37, 5.57, 36.8], [2.63, 5.57, 36.82], [1.31, 7.54, 35.39], [4.09, 5.41, 35.39], [4.01, 3.57, 35.4], [2.64, 5.57, 33.98], [5.37, 5.57, 33.99], [4.05, 7.54, 32.56], [1.35, 5.41, 32.56], [1.27, 3.57, 32.57], [5.39, 5.58, 31.24], [2.66, 5.57, 31.17], [1.34, 7.63, 29.83], [4.07, 5.4, 29.85], [4.03, 3.57, 29.79], [2.9, 5.6, 28.35], [0.06, 5.59, 28.58], [4.22, 7.44, 27.0], [1.31, 5.54, 27.24], [1.34, 3.65, 27.24], [0.35, 5.63, 25.79], [2.63, 1.46, 45.04], [3.98, 3.45, 44.06], [1.45, 1.33, 43.75], [1.17, 20.0, 43.83], [5.23, 1.49, 42.57], [2.57, 1.44, 42.34], [1.29, 3.43, 41.02], [4.1, 1.29, 41.07], [4.03, 20.01, 41.07], [2.64, 1.46, 39.63], [5.37, 1.46, 39.65], [4.05, 3.43, 38.22], [1.35, 1.3, 38.22], [1.27, 20.01, 38.22], [5.37, 1.46, 36.8], [2.63, 1.46, 36.82], [1.31, 3.43, 35.39], [4.09, 1.3, 35.39], [4.01, 20.01, 35.4], [2.64, 1.46, 33.98], [5.37, 1.46, 33.99], [4.05, 3.43, 32.56], [1.35, 1.3, 32.56], [1.27, 20.01, 32.57], [5.37, 1.44, 31.12], [2.63, 1.43, 31.15], [1.31, 3.37, 29.83], [4.11, 1.28, 29.7], [4.06, 19.98, 29.71], [2.56, 1.37, 28.27], [5.29, 1.53, 28.29], [4.16, 3.69, 26.93], [1.45, 1.79, 26.81], [0.83, 0.24, 25.96], [2.69, 2.22, 25.59]], "largest_force_eV_per_A": 0.053}, "notes_on_the_results": {"warnings": ["The slab of BaTiO₃ carries a field, by which its levels are put 0.43 eV lower at the interface than in its middle. The values are less sure for that.", "In the slab of BaTiO₃, the elements' potentials have shifted from the bulk's by amounts that differ by 0.29 eV, and their mean places its edges.", "BaTiO₃'s bare levels, and so the dipole, are those of its partly filled plane, and may be far from a real surface's. So may the line-up, where the crystals hardly bond.", "The joined cell has rearranged, moving an atom of O in BaTiO₃ by 2.3 Å, and another search could end elsewhere.", "Alone, the slab of BaTiO₃ has rearranged, moving an atom of O by 2.7 Å, much as in the joined cell. Its bare levels are that slab's, and the work is measured against it."]}, "run_times": ["structure search with the learned potential PET-MAD and D3 (367 atoms): 1,101 s on 16 vCPUs (Intel Xeon).", "r²SCAN+rVV10 potentials and edges of a bulk crystal in our DFT code, 2 runs (5 to 8 atoms): 7 to 8 s each on 16 vCPUs (Intel Xeon).", "HSE06 band edges of a bulk crystal in our DFT code, 2 runs (5 to 8 atoms): 14 s each on 16 vCPUs (Intel Xeon).", "r²SCAN+rVV10 relaxation of a slab in our DFT code (367 atoms): 1,802 s on 60 vCPUs (AMD EPYC).", "r²SCAN+rVV10 single point of a slab in our DFT code (367 atoms): 642 s on 60 vCPUs (Intel Xeon).", "r²SCAN+rVV10 relaxation of a slab in our DFT code, 2 runs (175 to 192 atoms): 228 to 652 s each on 16 vCPUs (AMD EPYC).", "r²SCAN+rVV10 single point of a slab in our DFT code, 2 runs (175 to 192 atoms): 206 to 655 s each on 16 vCPUs (AMD EPYC, Intel Xeon)."]}